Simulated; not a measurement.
{"formula": "KSr3PtO6", "space_group": "R-3c", "property": "magnetocrystalline anisotropy and orbital moments", "method": {"name": "r²SCAN with spin–orbit coupling, by second variation with a local stand-in for r²SCAN's exchange–correlation kernel in the spins' response", "program": "dft", "known_error": "On 20 ferromagnetic metals in our tests, given their measured structures and orders, it had the measured easy direction for 15 and the anisotropy constant within a factor of two for 10, but another order can reverse its sign."}, "notes": ["These values belong to the calculated collinear order, which may well not be the real one, and another order would have others.", "The finest k-mesh has 896 points, with 179 empty bands and a smearing of 0.1 eV.", "The remaining notes are on the crystal's structure and ground state.", "Without a U, r²SCAN can turn an insulating oxide or halide with moments into a metal.", "The magnetic orders were compared without spin–orbit coupling, which is strong on Pt, and can change which is lowest.", "r²SCAN can give a metal moments that are too large, or that the real one lacks, and can choose the wrong order."], "caution": "The crystal's structure or ground state is in some doubt; see the notes after the results.", "structure": {"cell": {"a": 9.587, "c": 12.313}, "sites": [["K", "6a", 0, 0, 0.25], ["Sr", "18e", 0.3627, 0, 0.25], ["Pt", "6b", 0, 0, 0], ["O", "36f", 0.0272, 0.1869, 0.4083]], "relaxed_in": "r²SCAN", "starting_structure": "a guess, made by putting other elements into another crystal's structure, and relaxing or resizing it with learned potentials"}, "values": {"anisotropy_constant_MJ_per_m3": null}, "ground_state": {"method": "r²SCAN", "program": "dft", "energy_above_hull_meV_per_atom": 7, "magnetic_order": "ferromagnetic"}, "notes_on_the_results": {"notes": ["None of the figures below is given as a value, since it is an oxide or a halide that comes out as a metal, which is often false and then spoils the anisotropy.", "Spin–orbit coupling is added to the collinear state by second variation. In r²SCAN the spin moments within atomic spheres are Pt 0.30, O 0.10 μB. The net spin moment gives μ₀M = 0.07 T.", "The easy axis comes out as c. Spins at right angles to it, along a, cost 19.20 meV per magnetic atom more, so K = 18.83 MJ/m³, to within about 3.06 from the k-points and their smearing.", "Orbital moments within atomic spheres, in second variation, with the spins along c and then along a, and positive where parallel to the atom's spin: Pt 0.234 and 0.122; O 0.021 and 0.014 μB.", "The remaining notes are on the crystal's structure and ground state.", "The Pt ions lie on a symmetry axis and, by a rough count from the net moment, may have their d level partly filled. Uniform strains that split it led to no clearly lower state, but no run started from a Jahn–Teller distortion that alternates from ion to ion. So r²SCAN could have missed a gap that needs such a distortion, or an order of the orbitals or charges.", "The ground state's Fermi level lies about 0.2 eV below a gap of about 2.5 eV, with 2 holes between them for every 22 atoms."]}, "run_times": {"this_property": ["r²SCAN single point with force-theorem magnetic anisotropy, 2 runs (22 atoms, 112 k-points, spin-polarised): 56 s and 4.1 min (896-point k-mesh for the non-self-consistent bands) on 16 vCPUs.", "pymatgen, Ewald sums of magnetic dipoles: 1 s on 4 vCPUs (AMD EPYC).", "Together these used 81 vCPU-minutes."]}}